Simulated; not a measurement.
{"formula": "YTc2O8", "space_group": "P-3m1", "property": "magnetic ground state among collinear orders", "method": {"name": "r²SCAN+rVV10", "program": "dft", "known_error": "On oxides and halides that come out as metals without a U in our tests, it told rightly whether a magnet has a net moment or is an antiferromagnet in 25 of 44, and gave moments to 32 of 38 that have no magnetic order. Its competing phases and elements may have used any of our builds. Put on one zero, their energies agreed within 0.13 meV per atom in nine of ten, but about one magnetic run in fifty ended in another state."}, "notes": ["The moments are spins alone, and a site's is that within a sphere whose radius is about 0.4 of its atom's shortest bond.", "A label such as O1 counts that element's sites, in the structure's order.", "The polarisation is averaged over about 0.1 eV.", "Without a U, r²SCAN+rVV10 can turn an insulating oxide or halide with moments into a metal.", "r²SCAN+rVV10 can give a metal moments that are too large, or that the real one lacks, and can choose the wrong order."], "caution": "Some of these results are doubtful; see the notes after them.", "structure": {"cell": {"a": 6.175, "c": 4.953}, "sites": [["Y", "1a", 0, 0, 0], ["Tc", "2d", "1/3", "2/3", 0.347], ["O", "2d", "1/3", "2/3", 0.6896], ["O", "6i", 0.1779, 0.8221, 0.2397]], "relaxed_in": "r²SCAN+rVV10", "starting_structure": "a guess, made by putting other elements into another crystal's structure, and relaxing or resizing it with learned potentials"}, "values": {"magnetic_order": "ferromagnetic", "kind_of_order_is_decided_in_this_method": true, "net_moment_μB_per_formula_unit": 0.99, "magnetisation_T": 0.071, "site_moments_μB": {"Tc": 0.21, "O1": 0.04}, "spin_polarisation_at_fermi_level_percent": 91, "list_of_orders": [{"order": "parallel spins", "energy_meV_per_magnetic_atom": 0}, {"order": "spins opposed in none of the Tc–Tc pairs at 3.87 Å and all at 4.95 Å", "energy_meV_per_magnetic_atom": 7.3}, {"order": "spins opposed in 1/3 of the Tc–Tc pairs at 3.87 Å and 1/5 at 4.95 Å", "energy_meV_per_magnetic_atom": 7.6}, {"order": "spins opposed in all of the Tc–Tc pairs at 3.87 Å and 2/5 at 4.95 Å", "energy_meV_per_magnetic_atom": 9.3}]}, "ground_state": {"method": "r²SCAN+rVV10", "program": "dft", "energy_above_hull_meV_per_atom": 18}, "notes_on_the_results": {"notes": ["By their coarse meshes of k-points, the list's energies can be several meV off.", "This is the lowest state found from 19 collinear starts. The list's distances and energies, per Tc, are from rougher runs with fewer k-points, on the structure relaxed from parallel spins. The list leaves out the state without moments, which lies at +15.1.", "The Tc ions lie on a symmetry axis and, by a rough count from the net moment, may have their d level partly filled. Uniform strains that split it led to no clearly lower state, but no run started from a Jahn–Teller distortion that alternates from ion to ion. So r²SCAN+rVV10 could have missed a gap that needs such a distortion, or an order of the orbitals or charges.", "The ground state's Fermi level lies about 0.5 eV above a gap of about 2.9 eV, with 1 electron between them for every 11 atoms. The minority spin has a gap of 3.44 eV, with the Fermi level within 0.05 eV of its upper edge."]}}